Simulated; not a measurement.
{"formula": "Ba5Zr2N6", "space_group": "P-1", "property": "elastic stiffness", "method": {"name": "r²SCAN, from the stresses under strains of about 1% with the atoms relaxed, at 0 K", "program": "dft", "known_error": "In our tests of r²SCAN on semiconductors and insulators without moments, the bulk modulus was typically 6% from the measured one (167 crystals), and the shear modulus 4%, mostly too high (57)."}, "notes": ["The constants are the independent ones, in Voigt's notation, with x along a and y in the plane of a and b.", "The first three moduli are a polycrystal's, as Hill's means of Reuss's and Voigt's bounds, and they give the sound speeds and the Debye temperature. The hydrostatic bulk modulus is a single crystal's, in the limit of zero pressure. The minimum conductivity is Cahill's estimate of what vibrations alone would carry in the same solid fully disordered, at high temperature, and isn't the crystal's.", "An elastically stable crystal can still have unstable vibrations.", "The remaining notes are on the crystal's structure and ground state.", "The gap in r²SCAN is typically 20 to 30% too narrow, by our tests."], "caution": "The crystal's structure or ground state is in some doubt; see the notes after the results.", "structure": {"cell": {"a": 6.677, "b": 9.926, "c": 9.94, "alpha": 105.79, "beta": 102.45, "gamma": 108.5}, "sites": [["Ba", "2i", 0.0261, 0.2087, 0.037], ["Ba", "2i", 0.1273, 0.3493, 0.44], ["Ba", "2i", 0.1795, 0.9319, 0.396], ["Ba", "2i", 0.189, 0.4921, 0.865], ["Ba", "2i", 0.4374, 0.0918, 0.8717], ["Zr", "2i", 0.4233, 0.6483, 0.3075], ["Zr", "2i", 0.4614, 0.7398, 0.7032], ["N", "2i", 0.2279, 0.6679, 0.1338], ["N", "2i", 0.2547, 0.0602, 0.1939], ["N", "2i", 0.2385, 0.758, 0.8128], ["N", "2i", 0.2625, 0.1837, 0.6458], ["N", "2i", 0.2736, 0.677, 0.477], ["N", "2i", 0.4464, 0.433, 0.2593]], "relaxed_in": "r²SCAN", "starting_structure": "a guess, made by putting other elements into another crystal's structure, and relaxing or resizing it with learned potentials"}, "values": {"bulk_modulus_GPa": 59.9, "shear_modulus_GPa": 26.7, "young_modulus_GPa": 69.7, "poisson_ratio": 0.31, "elastically_stable": true, "elastic_constants_GPa": {"C11": 105, "C12": 38.7, "C13": 40.2, "C22": 114, "C23": 39.5, "C33": 87.5, "C44": 26.9, "C55": 27.9, "C66": 22.5, "C14": 0.4, "C15": 5.4, "C16": -2.5, "C24": -6.4, "C25": -3.4, "C26": -4.0, "C34": -2.9, "C35": -0.6, "C36": 5.8, "C45": 4.1, "C46": -6.5, "C56": -2.4}, "density_g_per_cm3": 5.58, "hydrostatic_bulk_modulus_GPa": 59.4, "bulk_modulus_bounds_GPa": [59.4, 60.4], "shear_modulus_bounds_GPa": [25.3, 28.0], "universal_anisotropy_index": 0.55, "bulk_over_shear_modulus": 2.25, "young_moduli_along_x_y_z_GPa": [80.5, 87.3, 63.4], "linear_compressibilities_along_x_y_z_per_TPa": [5.11, 4.71, 7.01], "longitudinal_sound_speed_km_per_s": 4.14, "transverse_sound_speed_km_per_s": 2.19, "mean_sound_speed_km_per_s": 2.44, "debye_temperature_K": 260, "minimum_lattice_thermal_conductivity_W_per_m_K": 0.61}, "ground_state": {"method": "r²SCAN", "program": "dft", "energy_above_hull_meV_per_atom": 8, "magnetic_order": "none"}, "notes_on_the_results": {"notes": ["The remaining notes are on the crystal's structure and ground state.", "Learned potentials relaxed some other structures of this formula and put them higher, and DFT didn't calculate them, so one may still be lower."]}, "run_times": {"this_property": ["r²SCAN relaxation in a fixed cell for the elastic constants, 13 runs (26 atoms, 45 k-points): from 23 s (3 steps) to 64 s (5 steps) on 16 vCPUs, summing to 9.4 min."]}}